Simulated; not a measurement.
{"formula": "CoAsTe", "space_group": "P2_1/c", "property": "Bader charges", "method": {"name": "r²SCAN, with Bader's analysis of the density", "program": "our DFT code", "known_error": "In our tests on over 100 crystals, our DFT code's and VASP's mean charges of an element differed by 0.01 e in the median, and by about 0.3 e at most, in perchlorates, where our DFT code's match a calculation with all the electrons."}, "notes": ["A Bader charge is not an oxidation state: in a salt it's usually smaller, and in an alloy it also counts how the atoms share the space.", "Our own script averages the atoms' charges, and gives any maximum of the density on a bond between two like atoms of a non-metal or metalloid to those atoms.", "Electrons between the atoms, as in an electride, count as an atom's unless the density has a maximum there.", "The values leave out spin–orbit coupling."], "structure": {"cell": {"a": 6.22, "b": 5.978, "c": 6.2, "beta": 106.35}, "sites": [["Co", "4e", 0.2347, 0.0128, 0.2449], ["As", "4e", 0.1315, 0.1363, 0.8652], ["Te", "4e", 0.3488, 0.6293, 0.149]], "relaxed_in": "r²SCAN", "starting_structure": "a guess, made by putting other elements into another crystal's structure, and relaxing or resizing it with learned potentials"}, "values": {"mean_charges_e": {"Co": 0.16, "As": -0.12, "Te": -0.04}, "mean_basin_volumes_Å3": {"Co": 11.8, "As": 19.2, "Te": 24.4}}, "ground_state": {"method": "r²SCAN", "program": "our DFT code", "energy_above_hull_meV_per_atom": 0, "magnetic_order": "none"}, "run_times": {"this_property": ["Our DFT code, r²SCAN single point with Bader charges (12 atoms, 432 k-points): 33 s on 16 vCPUs (AMD EPYC)."]}}